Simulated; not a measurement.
{"material": "P6₃/mmc Ru(10-10) on Pnnm RuP₂(101)", "family": "metals on semiconductors and insulators", "design": {"substrate": "RuP2", "film": "Ru", "fit": 1}, "method": "One abrupt interface between two stoichiometric slabs in vacuum, at 0 K, with the film strained to the substrate. Indices are on the axes of each space group's standard setting. Each crystal was relaxed beforehand in r²SCAN+rVV10 in VASP. The learned potential PET-MAD ranked its faces and endings, and with D3 chose the arrangement, and but for magnetic metals and some other magnets set the film's thinning and inner displacements and each slab's far face, which DFT holds as they are. r²SCAN+rVV10 in our DFT code (PAW, 480 eV, dipole correction) relaxed up to 6 Å on each side of the interface, and the same atoms of each slab alone, for up to three pairs of endings. The values are those of the pair with the highest work of separation less the cost of its two cuts, which is the potential's less what the bare slabs gain in DFT. Band edges are those of the unstrained bulk crystals in HSE06, plus any spin–orbit shift from r²SCAN in VASP, lined up by the atoms' potentials in each slab's middle, and followed to the interface along any field there.", "check_against_measurements": {"summary": "The barriers were compared with published measurements on 249 pairs, whatever face was measured and with a pair's two barriers related by its measured gap, and were 0.45 eV off for electrons and 0.53 for holes (root mean square), with the largest misses on wide gaps. Their differences between two substrates under one metal beat predicting none, though for electrons only narrowly without the gaps of over 5 eV, but those between two metals on one substrate didn't: they were 0.44 eV off against 0.38, though 70% of those measured at 0.2 eV or more had the right sign. The works were compared with those of 62 pairs, mostly from liquid drops on ceramics or glass and then raised by 28% (the median by which the solid metals' calculated surface energies exceed their liquids' measured surface tensions), and were 0.76 J/m² too high on average, most of all on nitrides, SiC and diamond, and their differences were worse than predicting none (1.04 against 0.54 J/m²). The dipole is unchecked. Where two metals' barriers were calculated to differ by 0.65 eV or more, the measured difference was typically a third of that, so a ranking of metals is the calculation's, and may not hold in real contacts. The 25 electron barriers that were calculated at 0.6 eV or less, with 1.5 eV or more for holes, were 0.5 eV too low on average. About a fifth of the library was added after this comparison: most of its magnets, ordered alloys and semimetals, every crystal of over 24 atoms, and those with Pr, Nd or a noble gas. Eleven electron barriers with those metals, seven of them Cr's, were then 0.77 eV off, or 0.43 without Cr on BN, which was 2.2 eV too low. Three more were stopped unfinished.", "properties": {"electron barrier": {"bar": "missed, with an error in a change of substrate of 0.63 eV, against a bar of 0.40 and 1.31 for predicting no change", "least_change_taken_as_resolved": "0.65 eV"}, "hole barrier": {"bar": "missed, with an error in a change of substrate of 0.80 eV, against a bar of 0.40 and 1.71 for predicting no change", "least_change_taken_as_resolved": "0.8 eV"}}, "failed": {"a barrier's change between two metals on one substrate": "an error of 0.44 eV, against a bar of 0.40 and 0.38 for predicting no change", "work of separation": "an error in a change of 1.04 J/m², against a bar of 0.45 and 0.54 for predicting no change"}}, "known_limit": "Against measurements of liquid metals on crystals with a gap, this method's works of separation did worse than predicting no change. They are those of ideal, clean faces, and can be many times the measured ones, above all on diamond, SiC and nitrides.", "warnings": ["Nothing tests how far the two crystals would react in time, or whether this interface could be grown. Other faces, endings or oxygen contents can give very different values."], "caution": "Some of these results are doubtful; see the notes after them.", "substrate": {"formula": "RuP2", "space_group": "Pnnm", "lattice_lengths_A": [5.105, 5.891, 2.889], "face": "(101)", "cells_in_the_ending": 1, "outer_planes_before_relaxing": "P₂, Ru₂ at 0.4 Å, P₂ at 0.8 Å, P₂ at 2.5 Å", "on_the_relaxed_bare_face": "each element's outermost atom lies at a depth of 0.0 Å for P and 0.4 Å for Ru", "hse06_gap_eV": 1.05, "r2scan_rvv10_gap_without_spin_orbit_coupling_eV": 0.61, "spin_orbit_coupling_included": true, "bare_ionisation_energy_eV": 5.53, "bare_electron_affinity_eV": 4.49}, "film": {"formula": "Ru", "space_group": "P6_3/mmc", "lattice_lengths_A": [2.699, 2.699, 4.267], "face": "(10-10)", "cells_in_the_ending": 1, "outer_planes_before_relaxing": "Ru, Ru at 0.8 Å, Ru at 2.3 Å", "note": "The lattice lengths are the unstrained crystal's, and the bare levels the strained film's.", "bare_work_function_eV": 4.79}, "fit": "6 cells of Ru(10-10) on 2 of RuP₂(101), with [0001] along [11-1], in 69.1 Å² and 168 atoms; the film is strained by +2.7% and −2.6% in the plane and +0.1% along its normal", "values": {"electron_barrier_eV": 0.29, "hole_barrier_eV": 0.76, "work_of_separation_J_per_m2": 4.31, "shortest_distance_across_A": 2.19, "interface_dipole_eV": 0.02}, "standard_errors": {}, "definitions": {"electron_barrier_eV": "The substrate's conduction edge less the Fermi level.", "hole_barrier_eV": "The Fermi level less the substrate's valence edge.", "work_of_separation_J_per_m2": "The energy to part the interface into two relaxed slabs, with the film still strained.", "shortest_distance_across_A": "The shortest distance between an atom of the substrate and one of the film.", "interface_dipole_eV": "How far joining raises the film's levels against the substrate's, from where a common vacuum level puts them."}, "search": ["the learned potential PET-MAD, with D3's dispersion, relaxed 32 placings, and has a work of separation of 4.22 J/m² for this one", "RuP₂ ends, before relaxing and in one cell of its face, in P₂, Ru₂ at 0.4 Å, P₂ at 0.8 Å, P₂ at 2.5 Å", "Ru ends, before relaxing and in one cell of its face, in Ru, Ru at 0.8 Å, Ru at 2.3 Å"], "other_endings": [], "bonding": "shortest distance across 2.19 Å (Ru–P, the film's atom first); contacts within 1.17 times their covalent radii and 0.7 Å of both atoms' shortest: Ru–P 20.3 per nm² at 2.19–2.92 Å, Ru–Ru 17.4 per nm² at 2.64–3.25 Å", "structure": {"cell_A": [[5.865, 5.891, 0.0], [-5.865, 5.891, 0.0], [0.0, 0.0, 46.08]], "symbols": "P P Ru Ru P P P P Ru Ru P P P P Ru Ru P P P P Ru Ru P P P P Ru Ru P P P P Ru Ru P P P P Ru Ru P P P P Ru Ru P P P P Ru Ru P P P P Ru Ru P P P P Ru Ru P P P P Ru Ru P P P P Ru Ru P P P P Ru Ru P P P P Ru Ru P P P P Ru Ru P P P P Ru Ru P P P P Ru Ru P P Ru Ru Ru Ru Ru Ru Ru Ru Ru Ru Ru Ru Ru Ru Ru Ru Ru Ru Ru Ru Ru Ru Ru Ru Ru Ru Ru Ru Ru Ru Ru Ru Ru Ru Ru Ru Ru Ru Ru Ru Ru Ru Ru Ru Ru Ru Ru Ru Ru Ru Ru Ru Ru Ru Ru Ru Ru Ru Ru Ru", "substrate_atoms": 108, "positions_from_the_learned_potential_A": [[-1.04, 9.61, 6.91], [1.89, 5.12, 6.9], [-0.27, 5.83, 7.31], [2.66, 3.01, 7.31], [0.47, 2.19, 7.42], [-2.46, 6.65, 7.42], [3.39, 3.68, 9.31], [0.46, 5.16, 9.31], [-1.76, 5.9, 9.74], [1.17, 2.94, 9.74], [-1.02, 8.09, 10.11], [-3.95, 6.64, 10.11], [1.95, 3.69, 11.81], [4.88, 5.15, 11.81], [-3.19, 5.89, 12.21], [-0.26, 8.84, 12.21], [-2.47, 8.09, 12.62], [0.46, 0.74, 12.62], [0.53, 3.69, 14.32], [3.46, 5.15, 14.32], [-4.62, 5.89, 14.73], [-1.68, 8.84, 14.73], [1.97, 2.2, 15.14], [-0.96, 6.64, 15.14], [-0.89, 9.58, 16.84], [2.04, 5.15, 16.84], [-0.17, 5.89, 17.24], [2.76, 2.95, 17.24], [0.55, 2.2, 17.65], [-2.39, 6.64, 17.65], [3.55, 3.69, 19.35], [0.62, 5.15, 19.35], [-1.6, 5.89, 19.76], [1.34, 2.95, 19.76], [-0.88, 8.09, 20.17], [-3.81, 6.64, 20.17], [2.13, 3.69, 21.86], [5.06, 5.15, 21.86], [-3.02, 5.89, 22.27], [-0.09, 8.84, 22.27], [-2.3, 8.09, 22.68], [0.63, 0.74, 22.68], [0.69, 3.69, 24.35], [3.64, 5.16, 24.36], [-4.42, 5.9, 24.77], [-1.5, 8.86, 24.75], [2.18, 2.24, 25.16], [-0.79, 6.61, 25.16], [-0.77, 9.76, 26.89], [2.1, 5.16, 27.0], [0.02, 0.14, 27.25], [2.96, 3.01, 27.27], [0.8, 2.32, 27.34], [-2.26, 6.72, 27.72], [-1.04, 3.72, 6.91], [-3.98, 5.12, 6.9], [5.6, 5.83, 7.31], [2.66, 8.9, 7.31], [0.47, 8.08, 7.42], [3.4, 6.65, 7.42], [-2.48, 3.68, 9.31], [0.46, 11.05, 9.31], [4.11, 5.9, 9.74], [1.17, 8.83, 9.74], [-1.02, 2.2, 10.11], [1.91, 6.64, 10.11], [1.95, 9.58, 11.81], [-0.98, 5.15, 11.81], [2.67, 5.89, 12.21], [-0.26, 2.95, 12.21], [3.39, 8.09, 12.62], [0.46, 6.64, 12.62], [0.53, 9.58, 14.32], [-2.4, 5.15, 14.32], [1.25, 5.89, 14.73], [-1.68, 2.95, 14.73], [1.97, 8.09, 15.14], [4.9, 6.64, 15.14], [-0.89, 3.69, 16.84], [-3.83, 5.15, 16.84], [5.69, 5.89, 17.24], [2.76, 8.84, 17.24], [0.55, 8.09, 17.65], [3.48, 6.64, 17.65], [-2.32, 3.69, 19.35], [0.62, 11.04, 19.35], [4.27, 5.89, 19.76], [1.34, 8.84, 19.76], [-0.88, 2.2, 20.17], [2.06, 6.64, 20.17], [2.13, 9.58, 21.86], [-0.81, 5.15, 21.86], [2.85, 5.89, 22.27], [-0.09, 2.95, 22.27], [3.57, 8.09, 22.68], [0.63, 6.64, 22.68], [0.72, 9.59, 24.34], [-2.23, 5.14, 24.35], [1.41, 5.88, 24.77], [-1.54, 2.94, 24.76], [2.14, 8.09, 25.18], [5.09, 6.64, 25.17], [-0.82, 3.7, 26.91], [-3.71, 5.07, 26.98], [-0.13, 5.87, 27.24], [2.78, 8.73, 27.34], [0.59, 8.13, 27.4], [3.7, 6.61, 27.73], [3.59, 7.45, 39.18], [1.14, 6.96, 38.51], [2.61, 8.44, 36.98], [0.17, 7.95, 36.21], [3.59, 7.46, 34.63], [1.14, 6.97, 33.87], [2.59, 8.46, 32.3], [0.17, 7.95, 31.51], [3.56, 7.48, 30.0], [1.19, 6.98, 29.28], [0.66, 4.51, 39.18], [-1.79, 4.02, 38.51], [-0.32, 5.49, 36.98], [-2.77, 5.0, 36.21], [0.65, 4.51, 34.63], [-1.79, 4.03, 33.88], [-0.31, 5.49, 32.3], [-2.76, 5.01, 31.53], [0.66, 4.53, 30.04], [-1.67, 4.07, 29.2], [-0.32, 11.38, 39.18], [3.1, 5.0, 38.51], [4.57, 6.47, 36.98], [2.12, 5.98, 36.21], [-0.32, 11.38, 34.63], [3.1, 5.0, 33.87], [4.57, 6.48, 32.28], [2.14, 5.98, 31.59], [-0.35, 11.32, 30.03], [3.03, 4.96, 29.27], [-3.26, 8.43, 39.18], [0.17, 2.06, 38.51], [1.63, 3.53, 36.98], [-0.81, 3.04, 36.21], [-3.26, 8.44, 34.63], [0.16, 2.05, 33.87], [1.62, 3.52, 32.29], [-0.85, 3.07, 31.55], [-3.28, 8.42, 30.0], [0.11, 1.95, 29.39], [1.63, 9.42, 39.18], [-0.81, 8.93, 38.51], [0.66, 10.4, 36.98], [-1.79, 9.91, 36.21], [1.63, 9.42, 34.63], [-0.81, 8.92, 33.87], [0.65, 10.39, 32.29], [-1.81, 9.89, 31.57], [1.68, 9.42, 29.97], [-0.88, 8.97, 29.16], [-1.3, 6.47, 39.18], [-3.74, 5.98, 38.51], [-2.28, 7.45, 36.98], [-4.72, 6.96, 36.21], [-1.3, 6.47, 34.63], [-3.74, 5.98, 33.87], [-2.26, 7.45, 32.28], [-4.71, 6.94, 31.57], [-1.29, 6.49, 29.94], [-3.81, 5.93, 29.26]], "relaxed_positions_A": [[-1.04, 9.61, 6.91], [1.89, 5.12, 6.9], [-0.27, 5.83, 7.31], [2.66, 3.01, 7.31], [0.47, 2.19, 7.42], [-2.46, 6.65, 7.42], [3.39, 3.68, 9.31], [0.46, 5.16, 9.31], [-1.76, 5.9, 9.74], [1.17, 2.94, 9.74], [-1.02, 8.09, 10.11], [-3.95, 6.64, 10.11], [1.95, 3.69, 11.81], [4.88, 5.15, 11.81], [-3.19, 5.89, 12.21], [-0.26, 8.84, 12.21], [-2.47, 8.09, 12.62], [0.46, 0.74, 12.62], [0.53, 3.69, 14.32], [3.46, 5.15, 14.32], [-4.62, 5.89, 14.73], [-1.68, 8.84, 14.73], [1.97, 2.2, 15.14], [-0.96, 6.64, 15.14], [-0.89, 9.58, 16.84], [2.04, 5.15, 16.84], [-0.17, 5.89, 17.24], [2.76, 2.95, 17.24], [0.55, 2.2, 17.65], [-2.39, 6.64, 17.65], [3.55, 3.69, 19.35], [0.62, 5.15, 19.35], [-1.6, 5.89, 19.76], [1.34, 2.95, 19.76], [-0.88, 8.09, 20.17], [-3.81, 6.64, 20.17], [2.13, 3.69, 21.86], [5.06, 5.15, 21.86], [-3.02, 5.89, 22.27], [-0.09, 8.84, 22.27], [-2.3, 8.09, 22.68], [0.63, 0.74, 22.68], [0.69, 3.68, 24.37], [3.63, 5.15, 24.37], [-4.4, 5.88, 24.82], [-1.51, 8.86, 24.76], [2.18, 2.21, 25.2], [-0.8, 6.62, 25.16], [-0.76, 9.74, 26.9], [2.09, 5.18, 27.0], [0.02, 0.14, 27.29], [2.96, 3.06, 27.32], [0.78, 2.35, 27.36], [-2.09, 6.88, 27.9], [-1.04, 3.72, 6.91], [-3.98, 5.12, 6.9], [5.6, 5.83, 7.31], [2.66, 8.9, 7.31], [0.47, 8.08, 7.42], [3.4, 6.65, 7.42], [-2.48, 3.68, 9.31], [0.46, 11.05, 9.31], [4.11, 5.9, 9.74], [1.17, 8.83, 9.74], [-1.02, 2.2, 10.11], [1.91, 6.64, 10.11], [1.95, 9.58, 11.81], [-0.98, 5.15, 11.81], [2.67, 5.89, 12.21], [-0.26, 2.95, 12.21], [3.39, 8.09, 12.62], [0.46, 6.64, 12.62], [0.53, 9.58, 14.32], [-2.4, 5.15, 14.32], [1.25, 5.89, 14.73], [-1.68, 2.95, 14.73], [1.97, 8.09, 15.14], [4.9, 6.64, 15.14], [-0.89, 3.69, 16.84], [-3.83, 5.15, 16.84], [5.69, 5.89, 17.24], [2.76, 8.84, 17.24], [0.55, 8.09, 17.65], [3.48, 6.64, 17.65], [-2.32, 3.69, 19.35], [0.62, 11.04, 19.35], [4.27, 5.89, 19.76], [1.34, 8.84, 19.76], [-0.88, 2.2, 20.17], [2.06, 6.64, 20.17], [2.13, 9.58, 21.86], [-0.81, 5.15, 21.86], [2.85, 5.89, 22.27], [-0.09, 2.95, 22.27], [3.57, 8.09, 22.68], [0.63, 6.64, 22.68], [0.72, 9.58, 24.36], [-2.23, 5.13, 24.36], [1.42, 5.88, 24.78], [-1.53, 2.94, 24.75], [2.15, 8.08, 25.18], [5.08, 6.64, 25.17], [-0.86, 3.72, 26.93], [-3.8, 5.01, 26.99], [-0.12, 5.87, 27.23], [2.77, 8.74, 27.37], [0.6, 8.1, 27.44], [3.69, 6.6, 27.79], [3.61, 7.41, 39.22], [1.17, 6.93, 38.56], [2.63, 8.4, 37.02], [0.19, 7.91, 36.26], [3.61, 7.42, 34.67], [1.16, 6.94, 33.91], [2.62, 8.43, 32.33], [0.19, 7.91, 31.55], [3.58, 7.44, 30.06], [1.22, 6.95, 29.3], [0.68, 4.47, 39.22], [-1.77, 3.98, 38.56], [-0.3, 5.45, 37.02], [-2.74, 4.96, 36.26], [0.68, 4.47, 34.67], [-1.77, 3.99, 33.92], [-0.28, 5.46, 32.36], [-2.75, 4.97, 31.56], [0.68, 4.51, 30.08], [-1.65, 4.02, 29.24], [-0.3, 11.34, 39.22], [3.12, 4.96, 38.56], [4.59, 6.43, 37.02], [2.14, 5.94, 36.26], [-0.3, 11.35, 34.67], [3.12, 4.96, 33.91], [4.58, 6.43, 32.33], [2.15, 5.95, 31.62], [-0.28, 11.31, 30.06], [3.07, 4.97, 29.33], [-3.23, 8.4, 39.22], [0.19, 2.02, 38.56], [1.66, 3.49, 37.02], [-0.79, 3.0, 36.26], [-3.23, 8.4, 34.67], [0.19, 2.01, 33.91], [1.65, 3.48, 32.32], [-0.82, 3.02, 31.59], [-3.25, 8.41, 30.04], [0.14, 1.94, 29.41], [1.66, 9.38, 39.22], [-0.79, 8.89, 38.56], [0.68, 10.36, 37.02], [-1.77, 9.87, 36.26], [1.65, 9.38, 34.67], [-0.79, 8.88, 33.91], [0.67, 10.36, 32.33], [-1.77, 9.86, 31.58], [1.69, 9.39, 29.99], [-0.87, 8.96, 29.19], [-1.28, 6.43, 39.22], [-3.72, 5.94, 38.56], [-2.25, 7.42, 37.02], [-4.7, 6.93, 36.26], [-1.28, 6.44, 34.67], [-3.72, 5.94, 33.91], [-2.25, 7.41, 32.32], [-4.69, 6.91, 31.6], [-1.27, 6.44, 30.02], [-3.74, 5.91, 29.19]], "largest_force_eV_per_A": 0.062}, "notes_on_the_results": {"warnings": ["The slab of RuP₂ carries a field, by which its levels are put 0.29 eV lower at the interface than in its middle. The values are less sure for that.", "Alone, the slab of RuP₂ has states deep in its gap, as a face that isn't fully reconstructed does. Its bare levels, the dipole and the work may therefore be far from a real surface's, and so may the line-up where the crystals hardly bond."]}, "run_times": ["structure search with the learned potential PET-MAD and D3 (168 atoms): 202 s on 16 vCPUs (Intel Xeon).", "r²SCAN+rVV10 potentials and edges of a bulk crystal in our DFT code (6 atoms): 6 s on 16 vCPUs (AMD EPYC).", "HSE06 band edges of a bulk crystal in our DFT code (6 atoms): 5 s on 16 vCPUs (AMD EPYC).", "r²SCAN+rVV10 relaxation of a slab in our DFT code, 3 runs (60 to 168 atoms): 54 to 618 s each on 16 vCPUs (AMD EPYC, Intel Xeon).", "r²SCAN+rVV10 single point of a slab in our DFT code (168 atoms): 175 s on 60 vCPUs (AMD EPYC).", "r²SCAN+rVV10 single point of a slab in our DFT code, 2 runs (60 to 108 atoms): 48 to 99 s each on 16 vCPUs (AMD EPYC, Intel Xeon)."]}